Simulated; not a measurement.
{"formula": "K4Ta2O7", "space_group": "C2/m", "property": "effective masses", "method": {"name": "r²SCAN without spin–orbit coupling or phonons, as the bare bands' conductivity masses, averaged over each edge's carriers at 300 K", "program": "The DFT code and BoltzTraP2 26.3.1", "known_error": "We have no test on bands as narrow as its holes', whose masses depend strongly on the functional, and whose real carriers often hop as small polarons, while in our tests the electrons' masses of 12 semiconductors were 8% off HSE06's."}, "notes": ["A carrier's mass is the harmonic mean over directions.", "The distance to the next band is the least at one k-point, among the states within 0.1 eV of the edge.", "A density-of-states mass gives the effective density of states at 300 K, and can lie under the conductivity mass where a band isn't parabolic.", "The remaining notes are on the crystal's structure and ground state.", "In a wide-gap oxide of Ti, V, Nb, Ta, Mo or W, the gap in r²SCAN is typically 0 to 15% below the measured edge of absorption, by our tests."], "structure": {"cell": {"a": 10.88, "b": 6.416, "c": 7.389, "beta": 99.59}, "sites": [["K", "2a", 0, 0, 0], ["K", "2c", 0, 0, 0.5], ["K", "4i", 0.3135, 0, 0.3152], ["Ta", "4i", 0.3588, 0, 0.8013], ["O", "2b", 0, 0.5, 0], ["O", "4i", 0.2059, 0, 0.8729], ["O", "8j", 0.1251, 0.2697, 0.3373]], "relaxed_in": "r²SCAN", "starting_structure": "a guess, made by putting other elements into another crystal's structure, and relaxing or resizing it with learned potentials"}, "values": {"electron_mass_mₑ": 0.59, "electron_masses_by_direction_mₑ": {"along b": 0.55, "at 22° from [101]": 0.58, "along [10−1]": 0.65}, "electron_density_of_states_mass_mₑ": 0.59, "effective_density_of_conduction_states_at_300_K_per_cm3": 1.1e+19, "conduction_bottom_at": "Γ", "distance_to_the_next_conduction_band_eV": 1.1, "hole_mass_mₑ": 6.3, "hole_masses_by_direction_mₑ": {"along b": 4.8, "normal to the bc plane": 5.9, "along c": 10}, "hole_density_of_states_mass_mₑ": 5.1, "effective_density_of_valence_states_at_300_K_per_cm3": 2.9e+20, "valence_top_at": "Γ", "distance_to_the_next_valence_band_eV": 0.09}, "ground_state": {"method": "r²SCAN", "program": "dft", "energy_above_hull_meV_per_atom": 90, "magnetic_order": "none"}, "run_times": {"this_property": ["r²SCAN single point with band energies, 5 runs (13 atoms, 36 k-points): from 5 s (bands at 129 k-points) to 18 s (bands at 320 k-points) on 16 vCPUs, summing to 53 s.", "BoltzTraP2, band interpolation and Boltzmann transport (13 atoms, 6 bands, 313 irreducible k-points): 8 s on 4 vCPUs (AMD EPYC).", "Together these used 15 vCPU-minutes."]}}